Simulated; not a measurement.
{"property": "how strain changes a point defect's energies", "host": "rutile GeO2", "formula": "GeO2", "defect": "Tc on a site of Ge", "symbol": "Tc_Ge", "method": "Plane-wave PAW DFT, in a supercell of 144 sites with one k-point away from Γ, Gaussian smearing of 0.01 eV and no symmetry, at 0 K and without vibrations, dispersion or spin–orbit coupling. Each charge starts from its own lowest site, structure and spin, which a search of many sites, rebonded shapes and random moves had found in r²SCAN and HSE06, without strain. HSE06 relaxed the atoms to 0.005 eV/Å without strain, and to 0.01 at each strain of the series. DD-r²SCAN and r²SCAN each moved the atoms again, without strain. Each method has its own lattice and elastic constants, and its cutoff's middle is 510 eV in HSE06, 570 eV in DD-r²SCAN and 570 eV in r²SCAN. DD-r²SCAN is a dielectric-dependent global hybrid on r²SCAN, whose 24.9% of exact exchange is the inverse of r²SCAN's optical permittivity. G₀W₀ gives only the slope of the host's gap, on r²SCAN's orbitals and lattice and among 4×4×4 k-points, and warned that its gap or screening isn't converged. Each relaxed cell was searched for lower electronic states, with an open shell's net spin held. A strained one starts from the unstrained structure and magnetic order, so another form may come lower under strain. Dipoles come from the stress less the perfect supercell's, averaged over the defect's own symmetry. Charged formation energies have Kumagai and Oba's correction, with r²SCAN's static permittivity and its slope in the strain. Their dipoles take the band edge's own slope, in place of the program's estimated offset.", "known_error": "Against measurements, and as a share of their mean size, HSE06 missed the volumes of 12 dopants in Si, Ge, GaAs and diamond by 20% on average, the pressure shifts of 16 levels in Si, Ge, GaAs and InP by 19%, and the traceless dipoles of 6 defects in Si and diamond by 26%, with every clear sign right. Most of those levels' shifts are largely the band's own. No other host was checked, and so no oxide or nitride.", "definitions": "Strain and stress are positive in tension. The conventional cell's a lies along x and its b in the plane of x and y, and tensors are listed as xx, yy, zz, yz, xz and xy. The elastic dipole is minus the formation energy's slope in the strain, with the atoms' chemical potentials fixed. The relaxation volume is that energy's slope in the pressure, where 1 Å³ is 6.24 meV/GPa. It's the crystal's change of volume at a fixed number of sites. An atom's listed neighbours are only its nearest, and may leave out bonds that are over about a tenth longer. A charged defect's values depend on where its electrons go, and have the Fermi level tied to the valence band's top unless they name the conduction band. Where a strain splits either edge, dipoles and slopes take its mean, while the series takes the highest valence state and the lowest conduction one. Under biaxial strain the crystal is a film on the named plane with a free face, and under uniaxial stress a bar along the named direction with free sides, both by linear elasticity. The values hold only for the printed form and its copies under the host's symmetry. Any form on an unlike site or along an unlike bond wasn't strained, though it can lie close in energy and have slopes of the other sign.", "notes": ["By the search it can also take the charge -1, at which it wasn't strained.", "All the methods share a supercell and k-point that needn't have the host's symmetry. Where an unpaired electron has nearly equal orbitals to choose from, that can pick one or turn the dipole."], "host_crystal": {"space_group": "P4_2/mnm", "a_b_c_Å": {"HSE06": [4.408, 4.408, 2.861], "DD-r²SCAN": [4.369, 4.369, 2.844], "r²SCAN": [4.412, 4.412, 2.87]}, "volume_per_atom_Å3": {"HSE06": 9.27, "DD-r²SCAN": 9.05, "r²SCAN": 9.31}, "bulk_modulus_GPa": {"HSE06": 244, "DD-r²SCAN": 274, "r²SCAN": 241}, "elastic_constants_in_HSE06_GPa": {"C11": 330, "C12": 179, "C13": 183, "C33": 603, "C44": 158, "C66": 261}, "band_gap_eV": {"HSE06": 3.85, "DD-r²SCAN": 5.43, "r²SCAN": 2.5}, "gap_under_pressure_meV_per_GPa": {"HSE06": 52.8, "DD-r²SCAN": 52.1, "r²SCAN": 51.4, "G₀W₀": 64.3}, "dipole_to_add_per_unit_charge_for_the_conduction_band_in_HSE06_eV": [11.6, 11.6, 20.1, 0.0, 0.0, 0.0]}, "states": [{"charge": 2, "net_spin_μB": 1, "structure_in_HSE06": {"point_group_within_0.04_Å": "mmm", "in_words": "One Tc has 6 O at 1.88 Å, and lies on a site of Ge, which in the perfect crystal has 6 neighbours at a mean 1.88 Å. The largest moments, in μB, are 0.84 on Tc.", "nearest_atoms_Å": ["Tc 0.00 0.00 0.00", "O -1.33 1.33 0.00", "O 1.33 -1.33 0.00", "O -0.85 -0.85 1.45", "O 0.85 0.85 1.45", "O -0.85 -0.85 -1.45", "O 0.85 0.85 -1.45"]}, "Bader_charges_and_volumes_in_HSE06": "Tc +2.71 e and 8.5 Å³; the perfect host's Ge +2.64 e and 5.9 Å³; the perfect host's O -1.32 e and 11.0 Å³", "elastic_dipole_eV": {"HSE06": [7.1, 7.1, 11.2, 0.0, 0.0, 3.8], "DD-r²SCAN": [7.6, 7.6, 12.7, 0.0, 0.0, 3.5], "r²SCAN": [7.4, 7.4, 12.1, 0.0, 0.0, 3.1]}, "relaxation_volume_Å3": {"HSE06": 5.0, "DD-r²SCAN": 5.0, "r²SCAN": 5.4}, "relaxation_volume_with_the_Fermi_level_at_the_conduction_band_Å3": {"HSE06": 21.9, "DD-r²SCAN": 21.7, "r²SCAN": 21.9}, "slopes_of_the_formation_energy": {"meV_per_%_of_biaxial_strain": {"(0 0 1)": {"HSE06": -73, "DD-r²SCAN": -75, "r²SCAN": -74}}, "meV_per_%_of_strain_under_uniaxial_stress": {"[1 0 0]": {"HSE06": -20, "DD-r²SCAN": -20, "r²SCAN": -19}}}}, {"charge": 1, "net_spin_μB": 2, "structure_in_HSE06": {"point_group_within_0.04_Å": "2/m", "in_words": "One Tc has 6 O at 1.90 to 1.95 Å, and lies on a site of Ge, which in the perfect crystal has 6 neighbours at a mean 1.89 Å. The largest moments, in μB, are 1.55 on Tc, 0.10 on O and 0.10 on O.", "nearest_atoms_Å": ["Tc 0.00 0.00 0.00", "O -0.86 0.86 1.46", "O 0.86 -0.86 -1.46", "O -1.35 -1.35 0.00", "O 1.35 1.35 0.00", "O 0.88 -0.88 1.50", "O -0.88 0.88 -1.50"]}, "Bader_charges_and_volumes_in_HSE06": "Tc +2.52 e and 9.1 Å³", "elastic_dipole_eV": {"HSE06": [6.1, 6.1, 10.9, -1.3, 1.3, -1.6], "DD-r²SCAN": [7.1, 7.1, 12.4, -1.4, 1.4, -1.4], "r²SCAN": [6.3, 6.3, 11.6, 0.0, 0.0, -1.3]}, "relaxation_volume_Å3": {"HSE06": 4.4, "DD-r²SCAN": 4.7, "r²SCAN": 4.8}, "relaxation_volume_with_the_Fermi_level_at_the_conduction_band_Å3": {"HSE06": 12.9, "DD-r²SCAN": 13.0, "r²SCAN": 13.0}, "slopes_of_the_formation_energy": {"meV_per_%_of_biaxial_strain": {"(0 0 1)": {"HSE06": -55, "DD-r²SCAN": -66, "r²SCAN": -56}}, "meV_per_%_of_strain_under_uniaxial_stress": {"[1 0 0]": {"HSE06": -15, "DD-r²SCAN": -17, "r²SCAN": -15}}}}, {"charge": 0, "net_spin_μB": 3, "structure_in_HSE06": {"point_group_within_0.04_Å": "mmm", "in_words": "One Tc has 6 O at 1.96 to 1.98 Å, and lies on a site of Ge, which in the perfect crystal has 6 neighbours at a mean 1.88 Å. The largest moments, in μB, are 2.35 on Tc.", "nearest_atoms_Å": ["Tc 0.00 0.00 0.00", "O -0.88 -0.88 1.52", "O 0.88 0.88 1.52", "O -0.88 -0.88 -1.52", "O 0.88 0.88 -1.52", "O -1.40 1.40 0.00", "O 1.40 -1.40 0.00"]}, "Bader_charges_and_volumes_in_HSE06": "Tc +2.28 e and 9.9 Å³", "elastic_dipole_eV": {"HSE06": [7.7, 7.7, 13.5, 0.0, 0.0, -1.3], "DD-r²SCAN": [9.1, 9.1, 15.1, 0.0, 0.0, -1.7], "r²SCAN": [8.0, 8.0, 13.8, 0.0, 0.0, -1.5]}, "relaxation_volume_Å3": {"HSE06": 5.6, "DD-r²SCAN": 5.9, "r²SCAN": 5.9}, "slopes_of_the_formation_energy": {"meV_per_%_of_biaxial_strain": {"(0 0 1)": {"HSE06": -71, "DD-r²SCAN": -90, "r²SCAN": -77}}, "meV_per_%_of_strain_under_uniaxial_stress": {"[1 0 0]": {"HSE06": -20, "DD-r²SCAN": -24, "r²SCAN": -20}}}}], "levels": [{"transition": "(+2/+1)", "above_the_valence_band_eV": {"HSE06": 0.53, "DD-r²SCAN": 0.84, "r²SCAN": 0.01}, "growth_of_its_distance_from_the_valence_band_meV_per_GPa": {"HSE06": -4, "DD-r²SCAN": -2, "r²SCAN": -4}, "growth_of_its_distance_from_the_conduction_band_meV_per_GPa": {"HSE06": 57, "DD-r²SCAN": 54, "r²SCAN": 55}}, {"transition": "(+1/0)", "above_the_valence_band_eV": {"HSE06": 1.32, "DD-r²SCAN": 1.66, "r²SCAN": 0.76}, "growth_of_its_distance_from_the_valence_band_meV_per_GPa": {"HSE06": 7, "DD-r²SCAN": 8, "r²SCAN": 7}, "growth_of_its_distance_from_the_conduction_band_meV_per_GPa": {"HSE06": 46, "DD-r²SCAN": 44, "r²SCAN": 44}}], "agreement_of_the_methods": "Each of the defect's volumes and slopes has 3 methods. Of the 15 that aren't close to zero, they agree on every sign, and their range is a median 7% of the largest size. They agree on the order of the charges' volumes.", "series_in_HSE06": {"hydrostatic_pressure": {"volume_change_%": [-1.5, 0.0, 1.5], "pressure_GPa": [3.84, 0.0, -3.49], "band_gap_eV": [4.052, 3.854, 3.665], "charge_+2": {"change_in_formation_energy_meV": [115, 0, -114], "the_same_at_the_conduction_band_meV": [512, 0, -492], "mean_distance_from_Tc_to_its_6_nearest_O_Å": [1.874, 1.88, 1.885]}, "charge_+1": {"change_in_formation_energy_meV": [103, 0, -100], "the_same_at_the_conduction_band_meV": [302, 0, -288], "mean_distance_from_Tc_to_its_6_nearest_O_Å": [1.913, 1.92, 1.927]}, "charge_0": {"change_in_formation_energy_meV": [132, 0, -123], "mean_distance_from_Tc_to_its_6_nearest_O_Å": [1.96, 1.967, 1.975]}, "(+2/+1)_above_the_valence_band_eV": [0.522, 0.534, 0.548], "(+1/0)_above_the_valence_band_eV": [1.346, 1.318, 1.294]}, "biaxial_strain_on_(0 0 1)": {"strain_%": [-2.0, -1.0, 0.0, 1.0, 2.0], "stress_GPa": [-8.97, -4.23, 0.0, 3.73, 6.98], "volume_change_per_unit_strain": 1.39, "band_gap_eV": [4.126, 3.977, 3.854, 3.756, 3.685], "rise_of_the_valence_top_beyond_its_mean_slope_meV": [-15, -4, 0, -4, -15], "charge_+2": {"change_in_formation_energy_meV": [116, 64, 0, -77, -168], "the_same_at_the_conduction_band_meV": [661, 311, 0, -273, -505], "mean_distance_from_Tc_to_its_6_nearest_O_Å": [1.872, 1.876, 1.88, 1.883, 1.887]}, "charge_+1": {"change_in_formation_energy_meV": [107, 53, 0, -55, -110], "the_same_at_the_conduction_band_meV": [379, 177, 0, -153, -279], "mean_distance_from_Tc_to_its_6_nearest_O_Å": [1.91, 1.915, 1.92, 1.925, 1.93]}, "charge_0": {"change_in_formation_energy_meV": [177, 80, 0, -62, -106], "mean_distance_from_Tc_to_its_6_nearest_O_Å": [1.955, 1.961, 1.967, 1.973, 1.979]}, "(+2/+1)_above_the_valence_band_eV": [0.525, 0.523, 0.534, 0.556, 0.591], "(+1/0)_above_the_valence_band_eV": [1.387, 1.344, 1.318, 1.311, 1.322]}, "uniaxial_stress_along_[1 0 0]": {"strain_%": [-1.0, 0.0, 1.0], "stress_GPa": [-2.19, 0.0, 2.19], "volume_change_per_unit_strain": 0.38, "band_gap_eV": [3.891, 3.854, 3.829], "rise_of_the_valence_top_beyond_its_mean_slope_meV": [-7, 0, -6], "charge_+2": {"change_in_formation_energy_meV": [5, 0, -34], "the_same_at_the_conduction_band_meV": [79, 0, -83], "mean_distance_from_Tc_to_its_6_nearest_O_Å": [1.879, 1.88, 1.881]}, "charge_+1": {"change_in_formation_energy_meV": [8, 0, -22], "the_same_at_the_conduction_band_meV": [45, 0, -46], "mean_distance_from_Tc_to_its_6_nearest_O_Å": [1.919, 1.92, 1.922]}, "charge_0": {"change_in_formation_energy_meV": [18, 0, -20], "mean_distance_from_Tc_to_its_6_nearest_O_Å": [1.966, 1.967, 1.969]}, "(+2/+1)_above_the_valence_band_eV": [0.536, 0.534, 0.546], "(+1/0)_above_the_valence_band_eV": [1.329, 1.318, 1.319]}}, "run_times": ["HSE06 relaxation and search for lower states of the perfect supercell, in the DFT code (144 atoms): 21 s on one H200.", "HSE06 relaxation and search for lower states, in the DFT code, 3 runs (144 atoms): 33 to 38 s each on one H100.", "HSE06 relaxations and searches for lower states under strain of the perfect supercell, in the DFT code, 2 runs (144 atoms): 35 to 42 s each on one H200.", "HSE06 relaxations and searches for lower states under strain of the perfect supercell, in the DFT code (144 atoms): 75 s on one H100.", "HSE06 relaxations and searches for lower states under strain, in the DFT code, 3 runs (144 atoms): 186 to 263 s each on one H100.", "DD-r²SCAN relaxation and search for lower states of the perfect supercell, in the DFT code (144 atoms): 28 s on one H200.", "DD-r²SCAN relaxation and search for lower states, in the DFT code, 3 runs (144 atoms): 40 to 73 s each on one H100.", "r²SCAN relaxation and search for lower states of the perfect supercell, in the DFT code (144 atoms): 155 s on 8 vCPUs (Intel Xeon).", "r²SCAN relaxation and search for lower states, in the DFT code, 3 runs (144 atoms): 225 to 348 s each on 8 vCPUs (AMD EPYC 9755, Intel Xeon)."]}